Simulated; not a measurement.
{"material": "amorphous Si₄₆Y₃₇Al₁₁La₆ oxide", "family": "silicate, aluminate and oxynitride glasses", "design": {"Al": 11, "Mg": 0, "Sr": 0, "La": 6, "Y": 37, "Sc": 0, "Ta": 0, "Ti": 0, "nitrogen": 0}, "nominal_atomic_percent": {"Si": 16.85, "Y": 13.55, "Al": 4.03, "La": 2.2, "O": 63.37}, "method": "One small cell of this glass, which a learned potential quenched from the melt. r²SCAN in the DFT code relaxed the atoms without spin, in a cell whose volume the potential had set, and HSE06 was run on the result. A gap lies between a cell's highest filled and lowest empty levels at Γ, so tail and defect states count. The formation energy is from the elements' crystals and O₂ and N₂ molecules, with no correction. The quench is many orders of magnitude faster than any real melt's, and the glass has no hydrogen or pores, so a deposited film may be denser or lighter. This composition may crystallise or unmix when it is really melted.", "check_against_measurements": "None of these values has been checked against measurements.", "atoms_in_the_cell": {"Al": 4, "La": 1, "O": 52, "Si": 14, "Y": 11}, "shows_crystalline_order": false, "formation_energy_ev_per_atom": -3.282, "r2scan_gap_ev": 4.279, "hse06_gap_ev": 5.377, "relaxation": {"converged": true, "steps": 8, "energy_change_ev": -0.133, "largest_force_left_ev_per_angstrom": 0.031}, "structure_from_the_learned_potential": {"cubic_cell_side_angstrom": 10.34, "positions_angstrom": {"Al": [[2.91, 3.703, 5.633], [3.107, 8.224, 9.559], [3.184, 8.454, 4.358], [6.16, 9.252, 4.508]], "La": [[1.402, 0.546, 2.592]], "O": [[0.265, 2.148, 4.194], [7.364, 10.193, 0.492], [5.922, 6.087, 10.338], [3.435, 1.173, 2.017], [3.681, 6.076, 2.163], [8.798, 2.676, 8.484], [7.079, 8.341, 3.035], [6.619, 3.768, 7.151], [2.296, 3.033, 7.232], [1.099, 4.324, 5.359], [2.126, 7.282, 0.321], [9.473, 9.323, 9.368], [9.321, 7.078, 3.562], [3.699, 7.164, 8.171], [7.403, 8.645, 5.641], [7.465, 4.06, 0.145], [3.617, 5.196, 6.538], [2.641, 3.69, 3.772], [7.974, 6.011, 1.802], [9.302, 9.825, 3.759], [5.174, 10.124, 5.885], [3.517, 3.871, 9.566], [3.947, 2.223, 5.483], [1.247, 6.292, 7.535], [4.398, 9.271, 10.084], [9.884, 0.834, 0.914], [9.925, 4.59, 3.35], [9.316, 8.62, 1.474], [6.748, 6.277, 6.999], [2.504, 8.453, 2.717], [1.048, 6.385, 2.605], [6.768, 1.129, 8.012], [2.808, 10.167, 4.719], [6.394, 0.429, 3.576], [1.152, 3.048, 1.951], [9.238, 7.653, 7.023], [4.859, 8.067, 4.16], [1.82, 9.167, 8.809], [5.642, 2.139, 0.74], [7.037, 8.665, 8.108], [0.52, 0.709, 7.361], [2.409, 7.421, 5.586], [8.861, 4.807, 6.194], [8.349, 1.874, 6.142], [0.8, 3.665, 9.122], [3.248, 0.329, 7.287], [7.977, 2.657, 2.14], [5.654, 4.148, 2.213], [6.596, 5.129, 4.677], [2.215, 1.473, 9.334], [10.075, 5.412, 0.739], [8.359, 6.36, 9.367]], "Si": [[0.93, 3.575, 3.602], [8.698, 8.507, 3.011], [2.275, 3.08, 8.86], [8.936, 9.905, 0.458], [7.254, 4.951, 6.097], [6.667, 3.211, 1.361], [7.59, 7.69, 6.957], [1.859, 0.324, 8.199], [7.506, 5.748, 0.219], [3.795, 0.66, 5.728], [7.541, 2.425, 7.508], [2.38, 6.989, 1.933], [2.735, 6.538, 6.939], [9.778, 5.873, 2.295]], "Y": [[9.726, 3.145, 0.376], [5.846, 6.27, 2.967], [0.028, 3.022, 6.866], [5.422, 0.127, 1.524], [0.039, 6.282, 5.455], [5.052, 5.245, 8.551], [10.337, 7.102, 9.292], [8.34, 1.448, 3.901], [3.586, 3.354, 1.714], [5.344, 9.936, 8.221], [8.813, 10.116, 7.48]]}}, "structure_relaxed_by_dft": {"cubic_cell_side_angstrom": 10.34, "positions_angstrom": {"Al": [[2.926, 3.692, 5.626], [3.094, 8.245, 9.584], [3.186, 8.45, 4.364], [6.167, 9.236, 4.5]], "La": [[1.405, 0.555, 2.607]], "O": [[0.262, 2.168, 4.256], [7.38, 10.225, 0.519], [5.917, 6.143, 10.332], [3.44, 1.187, 2.016], [3.702, 6.093, 2.161], [8.799, 2.697, 8.476], [7.073, 8.332, 3.01], [6.607, 3.751, 7.146], [2.291, 3.007, 7.206], [1.104, 4.349, 5.359], [2.102, 7.304, 0.347], [9.465, 9.328, 9.368], [9.352, 7.105, 3.535], [3.676, 7.16, 8.187], [7.387, 8.578, 5.624], [7.418, 4.079, 0.091], [3.608, 5.193, 6.55], [2.637, 3.679, 3.78], [7.965, 6.0, 1.792], [9.252, 9.846, 3.73], [5.214, 10.12, 5.902], [3.517, 3.881, 9.535], [3.979, 2.216, 5.478], [1.227, 6.281, 7.534], [4.392, 9.28, 10.087], [9.906, 0.84, 0.899], [9.899, 4.585, 3.369], [9.32, 8.621, 1.453], [6.749, 6.265, 7.024], [2.474, 8.441, 2.741], [1.085, 6.317, 2.631], [6.793, 1.13, 8.053], [2.862, 10.168, 4.707], [6.387, 0.424, 3.572], [1.126, 3.038, 1.975], [9.22, 7.663, 7.043], [4.858, 8.063, 4.15], [1.816, 9.175, 8.812], [5.599, 2.165, 0.72], [7.026, 8.668, 8.111], [0.531, 0.71, 7.375], [2.409, 7.411, 5.593], [8.858, 4.805, 6.21], [8.332, 1.853, 6.146], [0.805, 3.614, 9.106], [3.26, 0.313, 7.272], [7.963, 2.64, 2.067], [5.666, 4.168, 2.193], [6.612, 5.111, 4.688], [2.273, 1.474, 9.316], [10.095, 5.422, 0.747], [8.354, 6.365, 9.365]], "Si": [[0.928, 3.576, 3.623], [8.685, 8.516, 2.98], [2.291, 3.068, 8.83], [8.946, 9.922, 0.463], [7.248, 4.948, 6.115], [6.653, 3.227, 1.324], [7.573, 7.686, 6.966], [1.883, 0.328, 8.196], [7.491, 5.761, 0.214], [3.839, 0.654, 5.724], [7.546, 2.422, 7.506], [2.383, 6.985, 1.953], [2.72, 6.528, 6.946], [9.791, 5.866, 2.307]], "Y": [[9.729, 3.137, 0.383], [5.855, 6.279, 2.963], [0.03, 2.996, 6.84], [5.432, 0.15, 1.53], [0.034, 6.272, 5.445], [5.041, 5.253, 8.583], [10.318, 7.109, 9.33], [8.293, 1.478, 3.872], [3.589, 3.342, 1.731], [5.35, 9.95, 8.227], [8.832, 10.102, 7.488]]}}, "run_times": ["a learned potential's quench at 7 K/ps in LAMMPS, 4 melts to a run, 4 runs (399 to 404 atoms): 2,206 to 2,226 s each on 4 vCPUs (AMD EPYC).", "a learned potential's quench of 6 small cells in LAMMPS (79 atoms): 130 s on 4 vCPUs (AMD EPYC).", "r²SCAN relaxation, 6 runs (79 to 82 atoms): 41 to 88 s each on 16 vCPUs (Intel Xeon).", "r²SCAN single point, 6 runs (79 to 82 atoms): 11 to 23 s each on 16 vCPUs (Intel Xeon).", "HSE06 single point, 6 runs (79 to 82 atoms): 31 to 44 s each on 16 vCPUs (Intel Xeon)."]}